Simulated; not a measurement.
{"series": "Paramagnetic pairs with a vacancy of N in β-Si₃N₄, at the charge -1", "what_changes": "its partner (a small v is a vacancy)", "about": "These values are gathered from the members' own records, and the series may have further members that aren't given here. A pair of members is compared in the methods that have both. The methods disagree on it if two put it in opposite orders, each by more than any stated margin, and it's otherwise too close to tell if one is within that margin. Signs are counted likewise. A percentage is null where the mean size is within the margin. Agreement between methods doesn't show that they're right.", "quantities": [{"quantity": "the principal hyperfine coupling of ¹⁴N, for the shell and along the axis where it's largest in HSE06, in MHz", "methods_and_checks": ["These are calculated by DFT in VASP, in HSE06, a dielectric-dependent PBE0, r²SCAN and PBEsol, all at HSE06's static structure, with no spin–orbit coupling. Even in the hybrids, a small isotropic part can be off by tens of per cent or more for that reason, as each record's tests on radicals show. Each cell has one k-point. For the same spin density a coupling goes as 1/S. Against measured couplings, HSE06's median error in size was 7% for nuclei other than transition-metal guests' own, which passed our check, and 39% for those, which missed it: d³ and d⁵ ions were too small, and the d⁷ and d⁸ ions of Co, Ni and Cu too large."], "members": [{"member": "Al_Si, S = 1/2", "note": "on site 1 of N's 2 kinds (3 Si at a mean 1.73 Å in the crystal)", "HSE06": 38.6, "DD-PBE0": 38.7, "r²SCAN": 41.4, "PBEsol": 36.1}, {"member": "B_Si, S = 1/2", "note": "on site 1 of N's 2 kinds (3 Si at a mean 1.73 Å in the crystal); never the lowest charge", "HSE06": 64.2, "DD-PBE0": 64.3, "r²SCAN": 66.8, "PBEsol": 59.8}, {"member": "C_N, S = 1/2", "note": "on site 1 of N's 2 kinds (3 Si at a mean 1.73 Å in the crystal) and site 2 of N's 2 kinds (3 Si at a mean 1.74 Å in the crystal)", "HSE06": 40.4, "DD-PBE0": 40.5, "r²SCAN": 42.3, "PBEsol": 37.9}, {"member": "H_i, S = 1/2", "note": "on site 2 of N's 2 kinds (3 Si at a mean 1.74 Å in the crystal); never the lowest charge", "HSE06": 41.2, "DD-PBE0": 41.3, "r²SCAN": 43.5, "PBEsol": 38.9}, {"member": "O_N, S = 1/2", "note": "on site 1 of N's 2 kinds (3 Si at a mean 1.73 Å in the crystal) and site 2 of N's 2 kinds (3 Si at a mean 1.74 Å in the crystal)", "HSE06": 9.28, "DD-PBE0": 9.3, "r²SCAN": 10.1, "PBEsol": 9.96}, {"member": "P_Si, S = 1/2", "note": "on site 2 of N's 2 kinds (3 Si at a mean 1.74 Å in the crystal); never the lowest charge", "HSE06": 34.8, "DD-PBE0": 34.8, "r²SCAN": 36.5, "PBEsol": 34.0}, {"member": "Si_N, S = 1/2", "note": "on site 2 of N's 2 kinds (3 Si at a mean 1.74 Å in the crystal) and site 2 of N's 2 kinds (3 Si at a mean 1.74 Å in the crystal); never the lowest charge", "HSE06": 24.6, "DD-PBE0": 24.6, "r²SCAN": 27.0, "PBEsol": 21.5}], "agreement": {"margin": 1.0, "all methods": {"on_each_member's_sign": {"agree": 7, "disagree": 0}, "on_each_pair's_order": {"agree": 19, "disagree": 0, "too_close_to_tell": 2}}, "DD-PBE0 against HSE06": {"on_each_member's_sign": {"agree": 7, "disagree": 0}, "on_each_pair's_order": {"agree": 20, "disagree": 0, "too_close_to_tell": 1}, "mean_difference": 0.06, "mean_absolute_difference_as_percent_of_the_mean_size": 0.2, "mean_absolute_difference_in_changes_between_members_as_percent_of_their_mean_size": 0.3}, "r²SCAN against HSE06": {"on_each_member's_sign": {"agree": 7, "disagree": 0}, "on_each_pair's_order": {"agree": 19, "disagree": 0, "too_close_to_tell": 2}, "mean_difference": 2.07, "mean_absolute_difference_as_percent_of_the_mean_size": 5.7, "mean_absolute_difference_in_changes_between_members_as_percent_of_their_mean_size": 4.0}, "PBEsol against HSE06": {"on_each_member's_sign": {"agree": 7, "disagree": 0}, "on_each_pair's_order": {"agree": 20, "disagree": 0, "too_close_to_tell": 1}, "mean_difference": -2.13, "mean_absolute_difference_as_percent_of_the_mean_size": 6.4, "mean_absolute_difference_in_changes_between_members_as_percent_of_their_mean_size": 9.8}}}, {"quantity": "the principal hyperfine coupling of ²⁹Si, for the shell and along the axis where it's largest in HSE06, in MHz", "methods_and_checks": ["These are calculated by DFT in VASP, in HSE06, a dielectric-dependent PBE0, r²SCAN and PBEsol, all at HSE06's static structure, with no spin–orbit coupling. Even in the hybrids, a small isotropic part can be off by tens of per cent or more for that reason, as each record's tests on radicals show. Each cell has one k-point. For the same spin density a coupling goes as 1/S. Against measured couplings, HSE06's median error in size was 7% for nuclei other than transition-metal guests' own, which passed our check, and 39% for those, which missed it: d³ and d⁵ ions were too small, and the d⁷ and d⁸ ions of Co, Ni and Cu too large."], "members": [{"member": "Al_Si, S = 1/2", "note": "on site 1 of N's 2 kinds (3 Si at a mean 1.73 Å in the crystal)", "HSE06": -799.0, "DD-PBE0": -801.0, "r²SCAN": -810.0, "PBEsol": -743.0}, {"member": "B_Si, S = 1/2", "note": "on site 1 of N's 2 kinds (3 Si at a mean 1.73 Å in the crystal); never the lowest charge", "HSE06": -1028.0, "DD-PBE0": -1031.0, "r²SCAN": -1036.0, "PBEsol": -922.0}, {"member": "C_N, S = 1/2", "note": "on site 1 of N's 2 kinds (3 Si at a mean 1.73 Å in the crystal) and site 2 of N's 2 kinds (3 Si at a mean 1.74 Å in the crystal)", "HSE06": -959.0, "DD-PBE0": -960.0, "r²SCAN": -981.0, "PBEsol": -880.0}, {"member": "H_i, S = 1/2", "note": "on site 2 of N's 2 kinds (3 Si at a mean 1.74 Å in the crystal); never the lowest charge", "HSE06": -590.0, "DD-PBE0": -589.0, "r²SCAN": -602.0, "PBEsol": -566.0}, {"member": "O_N, S = 1/2", "note": "on site 1 of N's 2 kinds (3 Si at a mean 1.73 Å in the crystal) and site 2 of N's 2 kinds (3 Si at a mean 1.74 Å in the crystal)", "HSE06": -392.0, "DD-PBE0": -391.0, "r²SCAN": -447.0, "PBEsol": -350.0}, {"member": "P_Si, S = 1/2", "note": "on site 2 of N's 2 kinds (3 Si at a mean 1.74 Å in the crystal); never the lowest charge", "HSE06": -466.0, "DD-PBE0": -466.0, "r²SCAN": -465.0, "PBEsol": -441.0}, {"member": "Si_N, S = 1/2", "note": "on site 2 of N's 2 kinds (3 Si at a mean 1.74 Å in the crystal) and site 2 of N's 2 kinds (3 Si at a mean 1.74 Å in the crystal); never the lowest charge", "HSE06": -815.0, "DD-PBE0": -816.0, "r²SCAN": -833.0, "PBEsol": -737.0}], "agreement": {"margin": 1.0, "all methods": {"on_each_member's_sign": {"agree": 7, "disagree": 0}, "on_each_pair's_order": {"agree": 20, "disagree": 1}}, "DD-PBE0 against HSE06": {"on_each_member's_sign": {"agree": 7, "disagree": 0}, "on_each_pair's_order": {"agree": 21, "disagree": 0}, "mean_difference": -0.714, "mean_absolute_difference_as_percent_of_the_mean_size": 0.2, "mean_absolute_difference_in_changes_between_members_as_percent_of_their_mean_size": 0.6}, "r²SCAN against HSE06": {"on_each_member's_sign": {"agree": 7, "disagree": 0}, "on_each_pair's_order": {"agree": 21, "disagree": 0}, "mean_difference": -17.9, "mean_absolute_difference_as_percent_of_the_mean_size": 2.5, "mean_absolute_difference_in_changes_between_members_as_percent_of_their_mean_size": 6.5}, "PBEsol against HSE06": {"on_each_member's_sign": {"agree": 7, "disagree": 0}, "on_each_pair's_order": {"agree": 20, "disagree": 1}, "mean_difference": 58.6, "mean_absolute_difference_as_percent_of_the_mean_size": 8.1, "mean_absolute_difference_in_changes_between_members_as_percent_of_their_mean_size": 12.5}}}]}